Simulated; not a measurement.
{"reaction": "Si(CH3)4 + CH3OH → Si(CH3)3(OCH3) + CH4", "what": "Protolysis in the gas: the CH3O of CH3OH takes the place of CH3 on Si, and that leaves with its H.", "about": "One reaction of two uncharged molecules in the gas. The first is a precursor for atomic layer or chemical vapour deposition, a fragment of one or the product of its earlier exchanges, and the other a co-reactant, etchant, by-product or radical that it may meet. Such reactions run where doses overlap, and are only analogues of those on a surface. The reaction was listed by rule, so the same pair may react faster in another way, and its molecules may never have been made. Each is taken as a monomer, though some, such as BH3 and many of Al's, dimerise. Formulas show which atoms are joined, and no multiple bonds.", "method": {"program": "PySCF 2.15.1, in Gaussian basis sets with density fitting. Elements beyond Kr have scalar-relativistic core potentials, and lighter ones no relativity.", "search": "The learned potential OrbMol-v2 searched each molecule's shapes, conformers and spins. It sought the path from random guesses with the bonds half made, and by drawing the free molecules together, and followed each saddle down on both sides. Isomers of one complex are taken to interconvert freely.", "structures": "The lowest few forms of each molecule and the lowest path's saddles were relaxed in ωB97X-D3(BJ), in def2-TZVP with def2-SVP on C and H. So were that path's intermediates, and the reactants' complex and the deepest one where the potential binds them by over 34 kJ/mol, in one whole spin. That functional also gave the harmonic vibrations (by finite differences), the dipoles, the Mayer bond orders and the Hirshfeld charges, whose free atoms are spherical, spin-restricted Hartree–Fock ones.", "energies": "Single points on those structures in def2-TZVPD, with no counterpoise correction. ωB97M-V is the main method, and each molecule has the spin that is lowest in it. Open shells are unrestricted, and so is a singlet saddle, pair's complex or molecule with a partly filled d shell, where ωB97X-D3(BJ) finds that lower. Those states were tested for stability only in that functional, from which the others start. The d⁰ molecules of Cr, Ru and Os were tested too, unless a doubt says otherwise, but are taken as open shells only where all four functionals prefer that by 8 kJ/mol or more, since exact exchange favours it. Other singlet molecules are restricted and untested. r²SCAN has no exact exchange, and usually puts barriers too low. Spin–orbit coupling is left out, but for the levels of free O, OH and halogen atoms, which are from separate first-order PBE0 runs in our DFT code.", "CCSD(T)": "On restricted Hartree–Fock orbitals with a frozen core, in def2-TZVPP, plus MP2's change on going to def2-QZVPP. It isn't extrapolated to a complete basis. Transition metals' outer s and p shells, and the d shells of Ga to Br and In to I, are correlated in these valence bases with no counterpoise correction, which overbinds their saddles and complexes (by up to 26 kJ/mol, or 39%, in a few tests in MP2).", "thermal_terms": "Ideal gases at 1 bar, of rigid rotors with unscaled harmonic vibrations, each in one conformer. The entropy of modes under about 100 cm⁻¹ is damped by Grimme's formula. All the methods share these terms.", "rates": "Transition-state theory from the free reactants over each saddle, with Eckart's tunnelling. That is in series with their meeting, as hard spheres 5 Å across, and with the products' parting, by detailed balance with such a meeting (or for a single product, with its falling apart at kT/h). They're forward rates, in the limit of high pressure, with any complex in a steady state. An error of 10 kJ/mol changes one eightfold at 300 °C. The shared entropies' error can be tenfold too, and isn't in the spread."}, "known_errors": ["Against measurements on small molecules, ωB97M-V missed three of our five marks. Its reaction enthalpies are off by 7 kJ/mol on average (8%) in 27 cases with no transition metal, which passed, and by 20 (24%) in 14 with one, which missed. Its 16 rates of abstraction are off threefold on average, which passed. Its 12 other rates are off twentyfold, and their changes between like cases by 106%, which missed. The worst are its only two of transition metals: Ti(NMe2)4 with NH3 is ten million times too slow, for no known reason, and Fe(CO)4 with H2, which changes spin, 20,000 times too fast. Its 20 activation energies are off by 7 kJ/mol (42%), which missed. In that order CCSD(T), which lacks that Ti case, is off by 6%, 16%, elevenfold, eightfold and 21%. Four more cases have no calculated rate. Nearly all the rates are of silanes and germanes, and none is of Mo, W, Ru, Rh or Ir, nor of an exchange between centres, a silylation, an addition to an oxo or a transfer of O.", "In 47 random cases with a rate, most of them small, a separate search from other random starts gave one over ten times higher in 1 (2%), by 300,000 times, and over ten times lower in 2.", "DFT refines only the potential's lowest saddle for a stage, unless that fails. "], "molecules": {"Si(CH3)4": {"spin": "singlet", "reacting_bonds": ["Si–C 1.88 Å, order 1.12"], "charges_e": ["Si +0.39"], "dipole_D": 0.0, "symmetry_number": 12}, "CH3OH": {"spin": "singlet", "reacting_bonds": ["H–O 0.96 Å, order 0.98"], "dipole_D": 1.78, "symmetry_number": 1}, "Si(CH3)3(OCH3)": {"spin": "singlet", "reacting_bonds": ["Si–O 1.66 Å, order 1.12"], "charges_e": ["Si +0.43"], "dipole_D": 1.14, "symmetry_number": 1}, "CH4": {"spin": "singlet", "reacting_bonds": ["H–C 1.10 Å, order 1.00"], "dipole_D": 0.0, "symmetry_number": 12}}, "reaction_enthalpy_at_298_K_kJ_mol": {"ωB97M-V": -109.0, "PW6B95-D3(BJ)": -110.1, "PBE0-D3(BJ)": -101.5, "r²SCAN-D4": -111.4, "CCSD(T)": -109.5, "range": "9.9 kJ/mol, 9% of their mean size", "signs": "agree"}, "of_which_zero_point_kJ_mol": -2.2, "reaction_entropy_at_298_K_J_mol_K": -1.9, "ωB97M-V_reaction_free_energy_at_1_bar_kJ_mol": {"100 °C": -107.8, "200 °C": -106.8, "300 °C": -105.7, "400 °C": -104.4}, "paths": [{"whole_spin": "singlet", "tries": 128, "path": "The lowest found. A lower one may exist.", "stages": [{"saddle_between": "the reactants' complex and the products' complex, by descents on the potential, whose saddle is like this one", "imaginary_mode_cm-1": "805i", "enthalpy_over_the_free_reactants_at_298_K_kJ_mol": {"ωB97M-V": 185.0, "PW6B95-D3(BJ)": 187.5, "PBE0-D3(BJ)": 182.4, "r²SCAN-D4": 175.4, "CCSD(T)": 189.3, "range": "13.9 kJ/mol, 8% of their mean size", "signs": "agree"}, "of_which_zero_point_kJ_mol": -3.6, "entropy_at_298_K_J_mol_K": -145.2, "parting": ["Si–C 2.27 Å, order 0.67", "H–O 1.07 Å, order 0.63"], "forming": ["Si–O 1.92 Å, order 0.56", "H–C 1.55 Å, order 0.30"], "charge_on_the_first_reactants_atoms_e": -0.14, "structure_Å": "C 0.00 0.00 0.00; H -1.09 -0.17 -0.07; H 0.22 0.09 1.07; H 0.51 -0.92 -0.33; Si 0.83 2.08 -0.37; C 1.36 3.70 -1.22; H 0.53 4.25 -1.70; H 1.78 4.38 -0.46; H 2.14 3.55 -1.99; C 2.47 1.54 0.38; H 3.10 2.41 0.62; H 3.01 0.93 -0.36; H 2.34 0.92 1.28; C -0.55 2.74 0.71; H -0.33 3.77 1.03; H -1.49 2.78 0.12; H -0.75 2.13 1.60; C -0.47 1.91 -3.02; H -1.39 2.23 -2.50; H 0.00 2.78 -3.50; H -0.72 1.17 -3.79; O 0.46 1.34 -2.10; H 0.10 0.58 -1.43"}]}], "rates": {"°C": [100, 200, 300, 400], "log10_rate_constant_cm3_per_molecule_and_s": {"ωB97M-V": [-39.8, -34.3, -30.7, -28.1], "PW6B95-D3(BJ)": [-40.2, -34.6, -30.9, -28.3], "PBE0-D3(BJ)": [-39.4, -34.0, -30.5, -27.9], "r²SCAN-D4": [-38.5, -33.3, -29.8, -27.4], "CCSD(T)": [-40.4, -34.8, -31.1, -28.5], "range": [1.9, 1.5, 1.3, 1.1]}, "ωB97M-V_log10_chance_per_collision": [-30.5, -25.0, -21.5, -18.9], "ωB97M-V_limited_at_300_°C_by": "a saddle", "ωB97M-V_tunnelling_factor_at_the_highest_saddle": [1.6, 1.3, 1.2, 1.1]}, "run_times": ["search over shapes, conformers and spins, with the learned potential OrbMol-v2, 4 runs (5 to 18 atoms): 9 to 51 s each on 4 vCPUs (AMD EPYC, Intel Xeon).", "ωB97X-D3(BJ) relaxations and vibrations, and single points in four functionals, in PySCF, 2 runs (17 to 18 atoms): 282 to 464 s each on 8 vCPUs (AMD EPYC).", "ωB97X-D3(BJ) relaxations and vibrations, and single points in four functionals, in PySCF, 2 runs (5 to 6 atoms): 15 to 31 s each on 4 vCPUs (AMD EPYC).", "search for a reaction's path, with the learned potential OrbMol-v2, 2 runs (23 atoms): 665 to 834 s each on 16 vCPUs (AMD EPYC).", "ωB97X-D3(BJ) saddle search and vibrations, and single points in four functionals, in PySCF (23 atoms): 1,238 s on 8 vCPUs (Intel Xeon).", "CCSD(T) in a triple-zeta basis, and MP2 in that and a quadruple-zeta one, in PySCF (23 atoms): 2,217 s on 32 vCPUs (AMD EPYC).", "CCSD(T) in a triple-zeta basis, and MP2 in that and a quadruple-zeta one, in PySCF, 2 runs (17 to 18 atoms): 1,135 to 2,697 s each on 16 vCPUs (AMD EPYC).", "CCSD(T) in a triple-zeta basis, and MP2 in that and a quadruple-zeta one, in PySCF, 2 runs (5 to 6 atoms): 7 to 21 s each on 4 vCPUs (AMD EPYC)."]}